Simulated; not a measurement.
{"formula": "Mn4Pt15Sn", "space_group": "P4/mmm", "property": "magnetocrystalline anisotropy and orbital moments", "method": {"name": "r²SCAN with spin–orbit coupling, in the projected form, by second variation, summed by tetrahedra", "program": "dft", "known_error": "On 20 ferromagnetic metals in our tests, given their measured structures and orders, it had the measured easy direction for 16 and the anisotropy constant within a factor of two for 10, but another order can reverse its sign. r²SCAN has no unique form for spins that can tilt. On 60 random magnets with small cells, in the DFT code but with smearing, older PAW data and coarser k-meshes, the spin–orbit part in its multicollinear form, which we trust less, differed from the projected form's by a median of 21%, and had the other sign for 6. In the projected form, second variation came within 10% of self-consistent runs for 56 of the 58 of those that had both."}, "notes": ["These values belong to the calculated collinear order, which may well not be the real one, and another order would have others.", "The anisotropy field is 2K/M, the magnetic hardness is √(K/μ₀M²), and the bound on the energy product is for a coercivity as large as that field.", "With so heavy an element, second variation can be a third off a self-consistent result.", "The anisotropy is for 0 K, and includes the dipolar energy. We haven't tested the orbital moments against measurements.", "An element's sites are numbered as they come in the structure.", "The remaining notes are on the crystal's structure and ground state.", "r²SCAN can give a metal moments that are too large, or that the real one lacks, and can choose the wrong order."], "caution": "The crystal's structure or ground state is in some doubt; see the notes after the results.", "structure": {"cell": {"a": 3.932, "c": 19.696}, "sites": [["Mn", "2g", 0, 0, 0.2044], ["Mn", "2g", 0, 0, 0.4014], ["Pt", "1c", 0.5, 0.5, 0], ["Pt", "2e", 0, 0.5, 0.5], ["Pt", "2h", 0.5, 0.5, 0.2037], ["Pt", "2h", 0.5, 0.5, 0.4014], ["Pt", "4i", 0, 0.5, 0.1054], ["Pt", "4i", 0, 0.5, 0.3028], ["Sn", "1a", 0, 0, 0]], "relaxed_in": "r²SCAN", "starting_structure": "a guess, made by putting other elements into another crystal's structure, and relaxing or resizing it with learned potentials"}, "values": {"anisotropy_constant_MJ_per_m3": 0.98, "anisotropy_energy_meV_per_magnetic_atom": 0.47, "easy_axis": "c", "direction_is_clear_of_the_k_point_error": true, "anisotropy_field_T": 3.4, "magnetic_hardness_parameter": 1.54, "bound_on_the_energy_product_kJ_per_m3": 104, "spin_magnetisation_T": 0.72, "orbital_moments_μB": {"spins along c": {"Mn1": 0.022, "Mn2": 0.022, "Pt1": -0.003, "Pt2": 0.026, "Pt3": 0.021, "Pt4": 0.031, "Pt5": 0.012, "Pt6": 0.022, "Sn": -0.003}, "spins along [110]": {"Mn1": 0.025, "Mn2": 0.02, "Pt1": 0.008, "Pt2": 0.026, "Pt3": 0.014, "Pt4": 0.025, "Pt5": 0.008, "Pt6": 0.025, "Sn": 0.0}}}, "ground_state": {"method": "r²SCAN", "program": "dft", "energy_above_hull_meV_per_atom": 6, "magnetic_order": "ferromagnetic", "kind_of_order_is_decided_in_this_method": false}, "notes_on_the_results": {"notes": ["Spin–orbit coupling is added to the collinear state by second variation. In r²SCAN the spin moments within atomic spheres are Mn1 4.10, Mn2 4.07, Pt1 0.06, Pt2 0.23, Pt3 0.20, Pt4 0.22, Pt5 0.13, Pt6 0.23 μB.", "The easy axis is c. Spins at right angles to it, along [110], cost 0.47 meV per magnetic atom more, so K = 0.98 MJ/m³, to within about 0.10 from the k-points and how they are summed. Within the plane, [110] is easier than a by 0.05 meV per magnetic atom.", "In meV per magnetic atom, the energy along [110] less that along c is made of +0.392 from spin–orbit coupling in second variation with smearing, +0.098 from removing the smearing and −0.023 from the dipolar fields between the atoms (without a sample's shape). Half the change in each element's spin–orbit energy is Mn +0.012, Pt +0.122, Sn +0.000. That splits what two elements cause together equally between them, and would add up to the first part if second order were exact. Here the shares add up to +0.134, which is far from it, so they are at best a rough guide to which element causes the anisotropy.", "Orbital moments are means over a site's atoms, projected on orthogonalised (Löwdin) atomic orbitals, in second variation, and positive where parallel to the atom's spin.", "The dipolar part is summed over the spin density of the run without spin–orbit coupling. It leaves out each atom's field on itself, taking an atom to be all the points that lie nearest to it.", "In its projected form, r²SCAN sees the spin density only along the direction that is being tested, so a tilt of the spins away from that direction has no exchange field.", "By the DFT code's own check, second variation's spin–orbit part may be off even in sign, through terms of higher order in the coupling or too coarse a k-mesh.", "The finest k-mesh has 4,374 points. The directions' energies are summed on it by tetrahedra, which have no smearing but converge more slowly with the k-mesh. The density, the spin and orbital moments and the elements' shares have a Gaussian smearing of 0.1 eV. The PAW data and the cutoff, of 627 eV, are the defaults of the DFT code.", "The remaining notes are on the crystal's structure and ground state.", "The magnetic order is undecided, since the lowest states are too close to rank with confidence."]}, "run_times": {"this_property": ["r²SCAN single point (20 atoms, 162 k-points, spin-polarised): 3.2 min on 8 vCPUs (Intel Xeon).", "NumPy and SciPy, dipolar sum over the spin density: 25 s on 8 vCPUs (Intel Xeon).", "r²SCAN single point with force-theorem magnetic anisotropy, continued from the converged state, 3 runs (20 atoms, 162 k-points, spin-polarised): from 5.9 min to 33 min (4,374-point k-mesh for the non-self-consistent bands) on 8 vCPUs (Intel Xeon), summing to 56 min.", "Together these used 8.0 vCPU-hours."]}}